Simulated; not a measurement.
{"subject": "Segregation of Pd to the Σ5 (310)[001] symmetric tilt boundary of Cu (fcc)", "series": ["Guests at the Σ5 (310)[001] symmetric tilt boundary of Cu (fcc), in which the guest changes", "Pd at the grain boundaries of Cu (fcc), in which the boundary changes", "Pd at the Σ5 (310)[001] symmetric tilt boundary of fcc metals, in which the host changes"], "method": "Plane-wave PAW r²SCAN, at a cutoff of 450 eV, with no spin–orbit coupling, zero-point energy or entropy. The periodic cell has 160 sites and one guest for every 0.81 nm² of the boundary, 9.1 Å from its images. Its size is fixed, and its second boundary, whose atoms are held, is 11.6 Å away. The learned potential PET-MAD proposed forms at the boundary from 22 starts. r²SCAN relaxed 7 of those forms, mostly the likeliest to be lowest. The perfect crystal, in a cell of 108 sites, was searched likewise. The starts had the guest both on sites and in holes, and an atom that it replaces goes to the perfect crystal. A guest beside a vacancy wasn't tried, and a large one may lie lower there. Relaxations ran to 0.015 eV/Å, looser than the program's default, on 4 k-points with a Gaussian smearing of 0.25 eV. Each energy is a single point on 32 k-points, at a smearing of 0.15 eV, with a search for lower electronic states, extrapolated to no smearing. In those the program solves a few k-points and interpolates to the rest, which isn't its default, and the search's trials take a coarser mesh. The other cells' meshes are about as dense. The other methods are such single points on r²SCAN's lowest structures, scaled to their own volume of Cu: PBEsol (360 eV, lengths × 0.9964) and RPBE (360 eV, lengths × 1.0269). Neighbours are an element's atoms up to 1.25 times as far as its nearest. A segregation energy is a form's energy less that of the guest's lowest form in the perfect crystal, so a negative one means that the boundary binds it. Whether the guest would dissolve or precipitate isn't tested.", "known_errors": "In our tests on 14 cases in metals, twice the area moved the lowest segregation energy by 0.04 eV on average (6% of the mean size, and at most 0.20 eV), and the change in the work of separation by 0.05 eV on average (5% of the mean size, and at most 0.39 eV). Harder searches on other potentials found a form over 0.05 eV lower, in the bulk or at the boundary, in none of 40 random cases, and on the faces in 1 of 40.", "lab_check": "This sort missed its lab check, of segregation energies in metals. Differences between guests' enthalpies in one metal were off by 0.43 eV, or 139% of their measured size. The median of three of our higher-energy boundaries stood for a polycrystal. Ours is the lowest site's energy at 0 K, while a measurement is made hot, and averages over many sites.", "clean_boundary": {"method": "r²SCAN", "crystal": "fcc", "sigma": 5, "disorientation_deg": 36.87, "energy_J_m2": 0.972, "excess_volume_A": 0.33, "work_of_separation_J_m2": 2.82, "roomiest_hole_radius_A": 2.03, "roomiest_hole_radius_in_the_bulk_A": 1.79, "repeat_in_coincidence_cells": 1, "found_by": "A search of 1,189 trials on interatomic potentials, ranked by the learned PET-MAD, varied the grains' slide, the boundary's number of atoms and its repeat, at the crystal's composition. r²SCAN relaxed the lowest candidates, and this is the lowest of those that ended soundly, or the simplest that ties with it."}, "in_the_perfect_crystal": [{"form": "in place of Cu", "r²SCAN": {"site_without_the_guest": {"neighbours": "12 Cu at a mean 2.53 Å", "Voronoi_volume_A3": 11.4}, "guest_to_neighbours_A": {"Cu": [2.57, 2.57, 2.57, 2.57, 2.57, 2.57, 2.57, 2.57, 2.57, 2.57, 2.57, 2.57]}, "guest_Voronoi_volume_A3": 12.0, "largest_move_of_the_host_A": 0.04, "guest_Bader_charge_e": -0.41}}], "at_the_boundary": [{"form": "in place of Cu, on the plane (the roomiest site)", "such_places_per_nm2": 4.95, "r²SCAN": {"site_without_the_guest": {"neighbours": "14 Cu at a mean 2.75 Å", "Voronoi_volume_A3": 14.1}, "guest_to_neighbours_A": {"Cu": [2.63, 2.63, 2.67, 2.67, 2.67, 2.67, 2.84, 2.84, 2.84, 2.84, 2.85, 2.85, 2.87, 2.87]}, "guest_Voronoi_volume_A3": 14.5, "largest_move_of_the_host_A": 0.05, "guest_Bader_charge_e": -0.27, "segregation_energy_eV": -0.47}}, {"form": "in place of Cu, 2.1 Å from the plane", "such_places_per_nm2": 9.89, "r²SCAN": {"site_without_the_guest": {"neighbours": "12 Cu at a mean 2.56 Å", "Voronoi_volume_A3": 11.8}, "guest_to_neighbours_A": {"Cu": [2.47, 2.49, 2.56, 2.56, 2.59, 2.59, 2.61, 2.61, 2.64, 2.64, 2.81, 2.81]}, "guest_Voronoi_volume_A3": 12.6, "largest_move_of_the_host_A": 0.12, "guest_Bader_charge_e": -0.4, "segregation_energy_eV": -0.08}}, {"form": "in place of Cu, 1.6 Å from the plane", "such_places_per_nm2": 9.89, "r²SCAN": {"site_without_the_guest": {"neighbours": "11 Cu at a mean 2.54 Å", "Voronoi_volume_A3": 12.2}, "guest_to_neighbours_A": {"Cu": [2.48, 2.49, 2.57, 2.57, 2.59, 2.59, 2.61, 2.61, 2.63, 2.64, 2.81, 3.01]}, "guest_Voronoi_volume_A3": 13.0, "largest_move_of_the_host_A": 0.12, "guest_Bader_charge_e": -0.36, "segregation_energy_eV": -0.08}}, {"form": "in place of Cu, 3.3 Å from the plane", "such_places_per_nm2": 9.89, "r²SCAN": {"site_without_the_guest": {"neighbours": "12 Cu at a mean 2.53 Å", "Voronoi_volume_A3": 11.4}, "guest_to_neighbours_A": {"Cu": [2.51, 2.55, 2.55, 2.56, 2.57, 2.57, 2.59, 2.59, 2.59, 2.6, 2.6, 2.6]}, "guest_Voronoi_volume_A3": 12.0, "largest_move_of_the_host_A": 0.07, "guest_Bader_charge_e": -0.41, "segregation_energy_eV": 0.0}}, {"form": "in place of Cu, 2.7 Å from the plane", "such_places_per_nm2": 9.89, "r²SCAN": {"site_without_the_guest": {"neighbours": "12 Cu at a mean 2.55 Å", "Voronoi_volume_A3": 11.6}, "guest_to_neighbours_A": {"Cu": [2.5, 2.5, 2.55, 2.55, 2.55, 2.59, 2.59, 2.59, 2.61, 2.61, 2.61, 2.86]}, "guest_Voronoi_volume_A3": 12.3, "largest_move_of_the_host_A": 0.11, "guest_Bader_charge_e": -0.41, "segregation_energy_eV": 0.03}}, {"form": "in place of Cu, 1.1 Å from the plane", "such_places_per_nm2": 9.89, "r²SCAN": {"site_without_the_guest": {"neighbours": "10 Cu at a mean 2.49 Å", "Voronoi_volume_A3": 11.9}, "guest_to_neighbours_A": {"Cu": [2.36, 2.49, 2.51, 2.51, 2.56, 2.59, 2.6, 2.6, 2.7, 2.7]}, "guest_Voronoi_volume_A3": 13.1, "largest_move_of_the_host_A": 0.14, "guest_Bader_charge_e": -0.42, "segregation_energy_eV": 0.07}}, {"form": "in place of Cu, on the plane (the tightest site)", "such_places_per_nm2": 4.95, "r²SCAN": {"site_without_the_guest": {"neighbours": "10 Cu at a mean 2.47 Å", "Voronoi_volume_A3": 11.4}, "guest_to_neighbours_A": {"Cu": [2.49, 2.49, 2.52, 2.52, 2.52, 2.52, 2.6, 2.6, 2.63, 2.63]}, "guest_Voronoi_volume_A3": 12.6, "largest_move_of_the_host_A": 0.13, "guest_Bader_charge_e": -0.47, "segregation_energy_eV": 0.09}}], "lowest_form": {"segregation_energy_eV": {"r²SCAN": -0.47, "PBEsol": -0.46, "RPBE": -0.34}, "agreement": "The methods agree on the sign. In r²SCAN, PBEsol and RPBE the boundary binds the guest. They span 0.13 eV, or 28% of the largest."}, "cohesion": {"method": "The cell is parted at the weakest cut that was found for the clean boundary (others may be as weak) by 13 Å of vacuum, with a dipole correction, and relaxed. The change in the work of separation is the guest's energy on the faces less that in its lowest form at the boundary (Rice and Wang's measure), so a positive one strengthens it and a negative one embrittles it. This is ideal brittle parting, with no plasticity, and it matters only as far as the guest gathers there. r²SCAN relaxed 6 of the potential's forms on the faces.", "lab_check": "This sort passed its lab check, of the sign of a guest's effect on cohesion in metals. Most of those measurements are loose, and the size of the change is unchecked.", "with_the_guest_in_its_lowest_form_on_or_just_under_either_face": {"form": "in place of Cu, 0.8 Å beneath the outermost plane of a face, though open to the vacuum", "r²SCAN": {"site_without_the_guest": {"neighbours": "9 Cu at a mean 2.52 Å"}, "guest_to_neighbours_A": {"Cu": [2.55, 2.55, 2.56, 2.58, 2.59, 2.61, 2.63, 2.63, 2.68]}, "largest_move_of_the_host_A": 0.13, "guest_Bader_charge_e": -0.37, "change_in_work_function_eV": 0.05, "segregation_energy_eV": -0.12}, "change_in_work_of_separation_eV_per_guest": {"r²SCAN": 0.35, "PBEsol": 0.38, "RPBE": 0.29}, "at_this_coverage": {"r²SCAN": {"J_m2": 0.07, "percent_of_the_clean_work": 2.5}}, "agreement": "The methods agree on the sign. In r²SCAN, PBEsol and RPBE it raises the work of separation of the boundary. They span 0.09 eV, or 24% of the largest."}, "with_the_guest_left_where_that_cut_finds_it": {"form": "in place of Cu, 0.3 Å beneath the outermost plane of a face, though open to the vacuum", "r²SCAN": {"site_without_the_guest": {"neighbours": "8 Cu at a mean 2.49 Å"}, "guest_to_neighbours_A": {"Cu": [2.56, 2.56, 2.57, 2.57, 2.59, 2.59, 2.6, 2.61]}, "largest_move_of_the_host_A": 0.08, "guest_Bader_charge_e": -0.36, "change_in_work_function_eV": 0.04, "segregation_energy_eV": -0.08}, "change_in_work_of_separation_eV_per_guest": {"r²SCAN": 0.39, "PBEsol": 0.44, "RPBE": 0.32}, "at_this_coverage": {"r²SCAN": {"J_m2": 0.08, "percent_of_the_clean_work": 2.7}}, "agreement": "The methods agree on the sign. In r²SCAN, PBEsol and RPBE it raises the work of this parting, which isn't the easiest. They span 0.12 eV, or 27% of the largest."}}, "structure": {"about": "The lowest form at the boundary, relaxed in r²SCAN, in Å, from the guest outwards. The boundary is normal to z.", "cell": [[7.151, 5.654, 0.0], [-7.151, 5.654, 0.0], [0.0, 0.0, 23.268]], "atoms": "Pd 0.00 0.00 0.00; Cu -1.81 -1.91 0.00; Cu 1.82 -1.91 0.00; Cu -1.82 1.58 -1.15; Cu 1.82 1.58 -1.15; Cu -1.82 1.58 1.15; Cu 1.82 1.58 1.15; Cu 1.79 -0.67 2.09; Cu -1.79 -0.67 2.09; Cu 1.79 -0.67 -2.10; Cu -1.79 -0.67 -2.10; Cu 0.00 -2.38 1.56; Cu 0.00 -2.38 -1.56; Cu 0.00 0.99 2.69; Cu 0.00 0.99 -2.70; Cu 3.56 -0.03 0.00; Cu -3.56 -0.03 0.00; Cu 0.00 3.28 1.55; Cu 0.00 3.28 -1.56; Cu 0.00 -1.25 3.82; Cu 0.00 -1.25 -3.82; Cu -1.80 3.80 0.00; Cu 1.80 3.80 0.00; Cu -3.58 -2.37 1.58; Cu 3.58 -2.37 1.58; Cu 3.58 -2.37 -1.59; Cu -3.58 -2.37 -1.59; Cu 3.58 0.98 2.72; Cu -3.58 0.98 2.72; Cu 3.58 0.98 -2.72; Cu -3.58 0.98 -2.72; Cu -1.80 -4.11 1.15; Cu 1.80 -4.11 1.15; Cu -1.80 -4.12 -1.15; Cu 1.80 -4.12 -1.15; Cu 1.79 2.73 3.30; Cu 1.79 2.73 -3.30; Cu -1.79 2.73 3.30; Cu -1.79 2.73 -3.30; Cu 1.78 -2.93 3.29; Cu -1.78 -2.93 3.29; Cu 1.78 -2.93 -3.29; Cu -1.78 -2.93 -3.29; Cu 1.78 0.44 4.39; Cu -1.78 0.44 4.39; Cu 1.78 0.44 -4.39; Cu -1.79 0.44 -4.39; Cu 3.57 -1.25 3.84; Cu -3.57 -1.25 3.84; Cu 3.57 -1.25 -3.84; Cu 0.00 -4.67 2.70; Cu -3.57 -1.25 -3.84; Cu 0.00 -4.67 -2.71; Cu 0.00 2.14 4.97; Cu 0.00 2.13 -4.98; Cu 0.00 5.63 0.00; Cu -5.36 -0.68 2.11; Cu 5.36 -0.68 2.11; Cu -5.36 -0.68 -2.11; Cu 5.36 -0.68 -2.11; Cu 0.00 4.40 3.83; Cu 0.00 4.40 -3.83; Cu 0.00 -3.51 4.97; Cu 0.00 -3.51 -4.98; Cu 0.00 -0.13 6.09; Cu 1.78 -1.82 5.54; Cu 0.00 -0.13 -6.10; Cu -1.79 -1.82 5.54; Cu 1.78 -1.82 -5.54; Cu -1.79 -1.82 -5.54; Cu 3.58 2.14 4.98; Cu -3.58 2.14 4.98; Cu 3.57 2.14 -4.98; Cu -3.58 2.14 -4.98; Cu 5.37 0.44 4.40; Cu -5.37 0.44 4.39; Cu 5.36 0.44 -4.40; Cu -5.37 0.44 -4.40; Cu 1.79 3.84 5.54; Cu 1.79 3.84 -5.55; Cu -1.79 3.84 5.54; Cu -1.79 3.84 -5.55; Cu 3.57 -0.13 6.09; Cu -3.58 -0.13 6.09; Cu 3.57 -0.13 -6.10; Cu -3.58 -0.13 -6.10; Cu 1.78 1.57 6.66; Cu -1.79 1.57 6.66; Cu 1.79 1.57 -6.66; Cu -1.79 1.57 -6.66; Cu 0.00 -2.39 7.24; Cu 0.00 -2.39 -7.25; Cu 0.00 3.27 7.24; Cu 0.00 3.27 -7.24; Cu 1.78 -4.08 6.66; Cu -1.79 -4.08 6.66; Cu 1.79 -4.09 -6.66; Cu -1.79 -4.09 -6.66; Cu 1.78 -0.70 7.80; Cu -1.79 -0.70 7.80; Cu 1.78 -0.70 -7.81; Cu -1.79 -0.70 -7.81; Cu 0.00 5.52 6.09; Cu 0.00 5.52 -6.10; Cu 0.00 0.98 8.34; Cu 0.00 0.98 -8.34; Cu 3.57 -2.39 7.24; Cu 3.57 -2.39 -7.24; Cu -3.58 -2.39 7.24; Cu -3.58 -2.39 -7.24; Cu 3.57 0.98 8.34; Cu 3.57 0.98 -8.35; Cu -3.58 0.98 8.34; Cu -3.58 0.98 -8.35; Cu 5.36 -0.70 7.81; Cu 5.36 -0.70 -7.81; Cu -5.37 -0.70 7.81; Cu -5.37 -0.70 -7.81; Cu 1.78 2.72 8.93; Cu -1.79 2.72 8.93; Cu 1.78 2.72 -8.93; Cu -1.79 2.72 -8.93; Cu 0.00 -4.67 8.34; Cu 1.78 -2.93 8.93; Cu 0.00 -4.67 -8.35; Cu 1.78 -2.93 -8.93; Cu -1.79 -2.93 8.93; Cu -1.79 -2.93 -8.93; Cu 0.00 -1.27 9.53; Cu 0.00 -1.27 -9.54; Cu 1.78 0.43 10.07; Cu -1.79 0.43 10.07; Cu 1.78 0.43 -10.07; Cu -1.79 0.43 -10.07; Cu 3.57 -1.27 9.53; Cu -3.58 -1.27 9.53; Cu 3.57 -1.27 -9.54; Cu -3.58 -1.27 -9.54; Cu 0.00 4.38 9.53; Cu 0.00 4.38 -9.54; Cu 0.00 2.15 10.49; Cu 0.00 2.15 -10.49; Cu 0.00 -3.50 10.49; Cu 0.00 -3.50 -10.49; Cu 3.57 2.15 10.49; Cu 3.57 2.15 -10.49; Cu -3.58 2.15 10.49; Cu -3.58 2.15 -10.49; Cu 5.36 0.43 10.07; Cu 5.36 0.43 -10.07; Cu -5.37 0.43 10.07; Cu -5.37 0.43 -10.07; Cu 0.00 -0.08 11.63; Cu 1.78 -1.92 11.63; Cu -1.79 -1.92 11.63; Cu 3.57 -0.08 11.63; Cu -3.58 -0.08 11.63; Cu 1.78 3.74 11.63; Cu -1.79 3.74 11.63; Cu 0.00 5.57 11.63"}, "run_times": ["relaxations with the learned potential PET-MAD, which propose the guest's sites, 3 runs (108 to 160 atoms): 112 to 227 s each on 16 vCPUs (AMD EPYC, Intel Xeon).", "r²SCAN relaxation, 13 runs (108 to 160 atoms): 95 to 1,222 s each on 8 vCPUs (AMD EPYC, Intel Xeon).", "r²SCAN single point, with a search for lower electronic states, in the DFT code, 11 runs (108 to 160 atoms): 354 to 1,817 s each on 16 vCPUs (AMD EPYC, Intel Xeon).", "PBEsol stresses of the perfect crystal, for its lattice, in the DFT code (1 atoms): 4 s on 16 vCPUs (AMD EPYC).", "PBEsol single point, with a search for lower electronic states, in the DFT code, 2 runs (108 atoms): 319 to 755 s each on 8 vCPUs (AMD EPYC, AMD EPYC 9755).", "RPBE stresses of the perfect crystal, for its lattice, in the DFT code (1 atoms): 5 s on 16 vCPUs (AMD EPYC).", "RPBE single point, with a search for lower electronic states, in the DFT code, 2 runs (108 atoms): 466 to 731 s each on 8 vCPUs (AMD EPYC, Intel Xeon).", "r²SCAN single point, with a search for lower electronic states, in the DFT code, 2 runs (160 atoms): 67 to 87 s each on one H200.", "PBEsol single point, with a search for lower electronic states, in the DFT code, 4 runs (160 atoms): 667 to 1,171 s each on 16 vCPUs (AMD EPYC, Intel Xeon).", "PBEsol single point, with a search for lower electronic states, in the DFT code (160 atoms): 26 s on one H100.", "RPBE single point, with a search for lower electronic states, in the DFT code, 4 runs (160 atoms): 873 to 2,896 s each on 16 vCPUs (AMD EPYC, Intel Xeon).", "RPBE single point, with a search for lower electronic states, in the DFT code (160 atoms): 26 s on one H200.", "r²SCAN relaxation, 8 runs (160 to 161 atoms): 147 to 385 s each on 16 vCPUs (AMD EPYC, Intel Xeon)."]}